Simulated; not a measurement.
{"series": "Competing phases: rock-salt MO with 2 Zn for M in 16 formula units, with its cations in a quasi-random order, stress-free", "what_changes": "M", "about": "These values are gathered from the members' own records, and the series may have further members that aren't given here. A pair of members is compared in the methods that have both. The methods disagree on it if two put it in opposite orders, each by more than any stated margin, and it's otherwise too close to tell if one is within that margin. Signs are counted likewise. A percentage is null where the mean size is within the margin. Agreement between methods doesn't show that they're right.", "quantities": [{"quantity": "the wurtzite phase's energy over the rock-salt one's, in meV per formula unit", "methods_and_checks": ["DFT in VASP at 0 K, in small ordered cells, from structures that the learned potential PET-MAD proposed. Each functional has its own relaxations, but for HSE06, which is on the r²SCAN+rVV10 structures. Of the checks against measurements that bear on such cells, r²SCAN+rVV10 passed 1 and missed none, as the members' records say. A doped cell is one arrangement in one shape of cell, either of which can decide the sign of a change."], "members": [{"member": "Ca", "r²SCAN+rVV10": 190.1, "PBEsol": 130.5, "LDA": 168.5, "HSE06": 104.7}, {"member": "Mg", "r²SCAN+rVV10": 133.1, "PBEsol": 107.0, "LDA": 134.6, "HSE06": 76.0}], "agreement": {"margin": 1.5, "all methods": {"on_each_member's_sign": {"agree": 2, "disagree": 0}, "on_each_pair's_order": {"agree": 1, "disagree": 0}}, "PBEsol against r²SCAN+rVV10": {"on_each_member's_sign": {"agree": 2, "disagree": 0}, "on_each_pair's_order": {"agree": 1, "disagree": 0}, "mean_difference": -42.8, "mean_absolute_difference_as_percent_of_the_mean_size": 26.5, "mean_absolute_difference_in_changes_between_members_as_percent_of_their_mean_size": 58.8}, "LDA against r²SCAN+rVV10": {"on_each_member's_sign": {"agree": 2, "disagree": 0}, "on_each_pair's_order": {"agree": 1, "disagree": 0}, "mean_difference": -10.0, "mean_absolute_difference_as_percent_of_the_mean_size": 7.1, "mean_absolute_difference_in_changes_between_members_as_percent_of_their_mean_size": 40.5}, "HSE06 against r²SCAN+rVV10": {"on_each_member's_sign": {"agree": 2, "disagree": 0}, "on_each_pair's_order": {"agree": 1, "disagree": 0}, "mean_difference": -71.2, "mean_absolute_difference_as_percent_of_the_mean_size": 44.1, "mean_absolute_difference_in_changes_between_members_as_percent_of_their_mean_size": 49.6}}}, {"quantity": "its energy over the compounds into which it could split, in meV per formula unit", "methods_and_checks": ["DFT in VASP at 0 K, in small ordered cells, from structures that the learned potential PET-MAD proposed. Each functional has its own relaxations, but for HSE06, which is on the r²SCAN+rVV10 structures. For such cells it has no check against measurements. A doped cell is one arrangement in one shape of cell, either of which can decide the sign of a change."], "members": [{"member": "Ca", "r²SCAN+rVV10": 80.7, "PBEsol": 79.0, "LDA": 80.9, "HSE06": 91.9}, {"member": "Mg", "r²SCAN+rVV10": 16.8, "PBEsol": 22.9, "LDA": 21.8, "HSE06": 30.6}], "agreement": {"margin": 1.5, "all methods": {"on_each_member's_sign": {"agree": 2, "disagree": 0}, "on_each_pair's_order": {"agree": 1, "disagree": 0}}, "PBEsol against r²SCAN+rVV10": {"on_each_member's_sign": {"agree": 2, "disagree": 0}, "on_each_pair's_order": {"agree": 1, "disagree": 0}, "mean_difference": 2.2, "mean_absolute_difference_as_percent_of_the_mean_size": 8.0, "mean_absolute_difference_in_changes_between_members_as_percent_of_their_mean_size": 12.2}, "LDA against r²SCAN+rVV10": {"on_each_member's_sign": {"agree": 2, "disagree": 0}, "on_each_pair's_order": {"agree": 1, "disagree": 0}, "mean_difference": 2.6, "mean_absolute_difference_as_percent_of_the_mean_size": 5.3, "mean_absolute_difference_in_changes_between_members_as_percent_of_their_mean_size": 7.5}, "HSE06 against r²SCAN+rVV10": {"on_each_member's_sign": {"agree": 2, "disagree": 0}, "on_each_pair's_order": {"agree": 1, "disagree": 0}, "mean_difference": 12.5, "mean_absolute_difference_as_percent_of_the_mean_size": 25.6, "mean_absolute_difference_in_changes_between_members_as_percent_of_their_mean_size": 4.1}}}]}